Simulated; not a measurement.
{"formula": "LaRh3Sn2", "space_group": "Imma", "property": "Bader charges", "method": {"name": "r²SCAN, with Bader's analysis of the density", "program": "our DFT code", "known_error": "In our tests on over 100 crystals, our DFT code's and VASP's mean charges of an element differed by 0.01 e in the median, and by about 0.3 e at most, in perchlorates, where our DFT code's match a calculation with all the electrons."}, "notes": ["A Bader charge is not an oxidation state: in a salt it's usually smaller, and in an alloy it also counts how the atoms share the space.", "Our own script averages the atoms' charges, and gives any maximum of the density on a bond between two like atoms of a non-metal or metalloid to those atoms.", "Electrons between the atoms, as in an electride, count as an atom's unless the density has a maximum there.", "The values leave out spin–orbit coupling."], "caution": "The crystal's structure or ground state is in some doubt; see the notes after the results.", "structure": {"cell": {"a": 7.944, "b": 10.186, "c": 5.983}, "sites": [["La", "4e", 0, 0.25, 0.6903], ["Rh", "4c", 0.25, 0.25, 0.25], ["Rh", "8f", 0.2788, 0, 0], ["Sn", "8h", 0, 0.083, 0.2048]], "relaxed_in": "r²SCAN", "starting_structure": "a guess, made by putting other elements into another crystal's structure, and relaxing or resizing it with learned potentials"}, "values": {"mean_charges_e": {"La": 1.61, "Rh": -0.78, "Sn": 0.37}, "mean_basin_volumes_Å3": {"La": 22.9, "Rh": 20.7, "Sn": 18.0}}, "ground_state": {"method": "r²SCAN", "program": "our DFT code", "energy_above_hull_meV_per_atom": 49, "magnetic_order": "none"}, "notes_on_the_results": {"notes": ["The remaining notes are on the crystal's structure and ground state.", "The crystal lies 49 meV per atom above another structure of this formula, one built by analogy with a form of CaRh₃Sn₂, in space group P6mm."]}, "run_times": {"this_property": ["Our DFT code, r²SCAN single point with Bader charges (12 atoms, 500 k-points): 22 s on 16 vCPUs (Intel Xeon)."]}}